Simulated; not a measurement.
{"reaction": "Rh(CH2CHCH2)3 + SiH(CH3)3 → RhH(CH2CHCH2)2 + Si(CH2CHCH2)(CH3)3", "what": "Exchange of ligands in the gas: CH2CHCH2 on Rh changes places with H on the Si of SiH(CH3)3.", "abbreviations": {"CH2CHCH2": "allyl"}, "about": "One reaction of two uncharged molecules in the gas. The first is a precursor for atomic layer or chemical vapour deposition, a fragment of one or the product of its earlier exchanges, and the other a co-reactant, etchant, by-product or radical that it may meet. Such reactions run where doses overlap, and are only analogues of those on a surface. The reaction was listed by rule, so the same pair may react faster in another way, and its molecules may never have been made. Each is taken as a monomer, though some, such as BH3 and many of Al's, dimerise. Formulas show which atoms are joined, and no multiple bonds.", "method": {"program": "PySCF 2.15.1, in Gaussian basis sets with density fitting. Elements beyond Kr have scalar-relativistic core potentials, and lighter ones no relativity.", "search": "The learned potential OrbMol-v2 searched each molecule's shapes, conformers and spins. It sought the path from random guesses with the bonds half made, and by drawing the free molecules together, and followed each saddle down on both sides. Isomers of one complex are taken to interconvert freely.", "structures": "The lowest few forms of each molecule and the lowest path's saddles were relaxed in ωB97X-D3(BJ), in def2-TZVP with def2-SVP on C and H. So were that path's intermediates, and the reactants' complex and the deepest one where the potential binds them by over 34 kJ/mol, in one whole spin. That functional also gave the harmonic vibrations (by finite differences), the dipoles, the Mayer bond orders and the Hirshfeld charges, whose free atoms are spherical, spin-restricted Hartree–Fock ones.", "energies": "Single points on those structures in def2-TZVPD, with no counterpoise correction. ωB97M-V is the main method, and each molecule has the spin that is lowest in it. Open shells are unrestricted, and so is a singlet saddle, pair's complex or molecule with a partly filled d shell, where ωB97X-D3(BJ) finds that lower. Those states were tested for stability only in that functional, from which the others start. The d⁰ molecules of Cr, Ru and Os were tested too, unless a doubt says otherwise, but are taken as open shells only where all four functionals prefer that by 8 kJ/mol or more, since exact exchange favours it. Other singlet molecules are restricted and untested. r²SCAN has no exact exchange, and usually puts barriers too low. Spin–orbit coupling is left out, but for the levels of free O, OH and halogen atoms, which are from separate first-order PBE0 runs in our DFT code.", "thermal_terms": "Ideal gases at 1 bar, of rigid rotors with unscaled harmonic vibrations, each in one conformer. The entropy of modes under about 100 cm⁻¹ is damped by Grimme's formula. All the methods share these terms.", "rates": "Transition-state theory from the free reactants over each saddle, with Eckart's tunnelling. That is in series with their meeting, as hard spheres 5 Å across, and with the products' parting, by detailed balance with such a meeting (or for a single product, with its falling apart at kT/h). They're forward rates, in the limit of high pressure, with any complex in a steady state. An error of 10 kJ/mol changes one eightfold at 300 °C. The shared entropies' error can be tenfold too, and isn't in the spread.", "starts": "The second search also started from like pairs' saddles."}, "known_errors": ["Against measurements on small molecules, ωB97M-V missed three of our five marks. Its reaction enthalpies are off by 7 kJ/mol on average (8%) in 27 cases with no transition metal, which passed, and by 20 (24%) in 14 with one, which missed. Its 16 rates of abstraction are off threefold on average, which passed. Its 12 other rates are off twentyfold, and their changes between like cases by 106%, which missed. The worst are its only two of transition metals: Ti(NMe2)4 with NH3 is ten million times too slow, for no known reason, and Fe(CO)4 with H2, which changes spin, 20,000 times too fast. Its 20 activation energies are off by 7 kJ/mol (42%), which missed. In that order CCSD(T), which lacks that Ti case, is off by 6%, 16%, elevenfold, eightfold and 21%. Four more cases have no calculated rate. Nearly all the rates are of silanes and germanes, and none is of Mo, W, Ru, Rh or Ir, nor of an exchange between centres, a silylation, an addition to an oxo or a transfer of O.", "In 47 random cases with a rate, most of them small, a separate search from other random starts gave one over ten times higher in 1 (2%), by 300,000 times, and over ten times lower in 2.", "DFT refines only the potential's lowest saddle for a stage, unless that fails. "], "molecules": {"Rh(CH2CHCH2)3": {"spin": "singlet", "reacting_bonds": ["Rh–C 2.13 Å, order 0.49; summed over that group's 3 donor atoms, 1.77"], "charges_e": ["Rh +0.39"], "dipole_D": 0.42, "symmetry_number": 1}, "SiH(CH3)3": {"spin": "singlet", "reacting_bonds": ["Si–H 1.49 Å, order 0.94"], "charges_e": ["Si +0.36"], "dipole_D": 0.64, "symmetry_number": 3}, "RhH(CH2CHCH2)2": {"spin": "singlet", "reacting_bonds": ["Rh–H 1.52 Å, order 0.86"], "charges_e": ["Rh +0.29"], "dipole_D": 0.35, "symmetry_number": 1}, "Si(CH2CHCH2)(CH3)3": {"spin": "singlet", "reacting_bonds": ["Si–C 1.89 Å, order 1.03"], "charges_e": ["Si +0.39"], "dipole_D": 0.63, "symmetry_number": 1}}, "reaction_enthalpy_at_298_K_kJ_mol": {"ωB97M-V": 14.6, "PW6B95-D3(BJ)": 19.4, "PBE0-D3(BJ)": 13.4, "r²SCAN-D4": 19.4, "range": "6.0 kJ/mol, 36% of their mean size", "signs": "agree"}, "of_which_zero_point_kJ_mol": -6.0, "reaction_entropy_at_298_K_J_mol_K": 38.7, "ωB97M-V_reaction_free_energy_at_1_bar_kJ_mol": {"100 °C": 0.7, "200 °C": -2.4, "300 °C": -5.4, "400 °C": -8.2}, "paths": [{"whole_spin": "singlet", "tries": 194, "path": "The lowest that one search found. A lower one may exist.", "another_search": "Those tries were in two searches, and the other's path is 1.9 powers of ten slower at 300 °C in ωB97M-V.", "stages": [{"saddle_between": "the reactants' complex and the products' complex, by descents on the potential, whose saddle is like this one", "imaginary_mode_cm-1": "117i", "enthalpy_over_the_free_reactants_at_298_K_kJ_mol": {"ωB97M-V": 97.5, "PW6B95-D3(BJ)": 98.6, "PBE0-D3(BJ)": 90.2, "r²SCAN-D4": 92.3, "range": "8.4 kJ/mol, 9% of their mean size", "signs": "agree"}, "of_which_zero_point_kJ_mol": 7.7, "entropy_at_298_K_J_mol_K": -191.6, "parting": ["Rh–C 2.11 Å, order 0.52; summed over that group's 3 donor atoms, 1.43", "Si–H 2.41 Å, order 0.11"], "forming": ["Rh–H 1.56 Å, order 0.76", "Si–C 2.13 Å, order 0.66"], "other_bonds_between_the_two": ["Rh–Si 2.65 Å, order 0.37"], "charge_on_the_first_reactants_atoms_e": 0.05, "structure_Å": "Rh 0.00 0.00 0.00; C -0.15 -0.17 2.34; H 0.75 -0.76 2.55; H -0.31 0.72 2.95; C -1.23 -0.73 1.66; H -2.20 -0.22 1.69; C -1.02 -1.75 0.69; H -1.89 -2.14 0.15; H -0.25 -2.50 0.90; C 2.79 -2.28 1.78; H 2.35 -3.27 1.61; H 3.45 -2.18 2.65; C 2.53 -1.25 0.97; H 3.01 -0.28 1.19; C 1.64 -1.28 -0.22; H 1.32 -2.31 -0.45; H 2.19 -0.91 -1.10; C -0.96 2.11 0.07; H -1.58 2.29 0.95; H -1.17 2.89 -0.69; C 0.49 2.02 0.35; H 0.86 2.21 1.36; C 1.34 1.64 -0.68; H 1.07 1.80 -1.73; H 2.41 1.52 -0.48; C -2.87 -0.71 -1.70; H -3.62 -0.52 -2.48; H -3.42 -1.11 -0.83; H -2.16 -1.46 -2.05; Si -2.08 0.96 -1.33; H -0.06 -0.35 -1.52; C -1.49 1.64 -2.98; H -0.73 0.98 -3.44; H -2.36 1.67 -3.67; H -1.08 2.65 -2.93; C -3.62 1.93 -0.82; H -3.47 3.02 -0.77; H -4.43 1.73 -1.55; H -3.99 1.60 0.17"}], "lowest_complexes_found": [{"what": "the products' complex", "enthalpy_over_the_free_reactants_at_298_K_kJ_mol": {"ωB97M-V": -27.5, "PW6B95-D3(BJ)": -17.3, "PBE0-D3(BJ)": -28.1, "r²SCAN-D4": -23.6, "range": "10.8 kJ/mol, 45% of their mean size", "signs": "agree"}, "entropy_at_298_K_J_mol_K": -178.3, "parting": ["Rh–C 2.22 Å, order 0.53; summed over that group's 3 donor atoms, 1.02", "Si–H 2.86 Å, order 0.02"], "forming": ["Rh–H 1.56 Å, order 0.74", "Si–C 1.89 Å, order 1.03"], "charge_on_the_first_reactants_atoms_e": -0.03}]}], "rates": {"°C": [100, 200, 300, 400], "log10_rate_constant_cm3_per_molecule_and_s": {"ωB97M-V": [-30.2, -27.2, -25.2, -23.8], "PW6B95-D3(BJ)": [-30.3, -27.3, -25.3, -23.9], "PBE0-D3(BJ)": [-29.1, -26.4, -24.6, -23.3], "r²SCAN-D4": [-29.4, -26.6, -24.8, -23.4], "range": [1.2, 0.9, 0.7, 0.6]}, "ωB97M-V_log10_chance_per_collision": [-20.6, -17.7, -15.8, -14.4], "ωB97M-V_limited_at_300_°C_by": "a saddle", "ωB97M-V_tunnelling_factor_at_the_highest_saddle": [1.0, 1.0, 1.0, 1.0]}, "run_times": ["search over shapes, conformers and spins, with the learned potential OrbMol-v2 (25 atoms): 241 s on 16 vCPUs (AMD EPYC).", "ωB97X-D3(BJ) relaxations and vibrations, and single points in four functionals, in PySCF, 3 runs (18 to 25 atoms): 746 to 2,402 s each on 8 vCPUs (AMD EPYC, Intel Xeon).", "search over shapes, conformers and spins, with the learned potential OrbMol-v2, 3 runs (14 to 21 atoms): 17 to 71 s each on 4 vCPUs (Intel Xeon).", "ωB97X-D3(BJ) relaxations and vibrations, and single points in four functionals, in PySCF (14 atoms): 213 s on 4 vCPUs (AMD EPYC).", "search for a reaction's path, with the learned potential OrbMol-v2, 2 runs (39 atoms): 2,666 to 3,921 s each on 16 vCPUs (AMD EPYC).", "ωB97X-D3(BJ) saddle search and vibrations, and single points in four functionals, in PySCF, 2 runs (39 atoms): 7,314 to 9,250 s each on 16 vCPUs (AMD EPYC, Intel Xeon).", "ωB97X-D3(BJ) relaxation of a complex, its vibrations, and single points in four functionals, in PySCF, 2 runs (39 atoms): 9,002 to 10,394 s each on 16 vCPUs (AMD EPYC, Intel Xeon)."]}